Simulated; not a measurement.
{"series": "Adsorption of the hydrides of C, N, O and F on β-Si₃N₄(0001) with 6.0 Si–H and 6.0 NH per nm², beyond DFT", "what_changes": "the element", "about": "These values are gathered from the members' own records, and the series may have further members that aren't given here. A pair of members is compared in the methods that have both. The methods disagree on it if two put it in opposite orders, each by more than any stated margin, and it's otherwise too close to tell if one is within that margin. Signs are counted likewise. A percentage is null where the mean size is within the margin. Agreement between methods doesn't show that they're right.", "quantities": [{"quantity": "adsorption energy, in eV", "methods_and_checks": ["Plane-wave PAW DFT, with one adsorbate in a periodic slab's cell. A learned potential proposed the poses, r²SCAN+rVV10 relaxed the best, and the other functionals took its lowest structure, which they relaxed again on metals and left as it was elsewhere, so another form may be lower in them. Each value is for the lowest structure found in which the adsorbate stays whole, counted from the clean slab and the free adsorbate, and is negative for binding. A member that reacted in every start, or in effect in its lowest structure, is missing. Reactions weren't searched for and no barrier was calculated, so a member with no remark on a lower product may be only metastable too. Members can also differ in their cell, as each one's coverage shows, and unlike surfaces in their slab's thickness and in how fully they're ended. The methods beyond DFT are single points on r²SCAN+rVV10's structures. The RPA takes the whole slab and PBEsol's orbitals, and rSE adds renormalised single excitations. A CCSD(T)-corrected value is RPA+rSE's on the slab, or failing that r²SCAN+rVV10's, plus CCSD(T)'s difference from it on a capped cluster."], "members": [{"member": "NH3", "note": "0.7 per nm²; no bond to the surface; in r²SCAN+rVV10 its class is unchecked against measurements; in CCSD(T) its class is unchecked against measurements", "CCSD(T)-corrected": -0.32, "RPA+rSE": -0.33, "RPA": -0.26, "r²SCAN+rVV10": -0.35, "rev-vdW-DF2": -0.33, "RPBE-D3": -0.36, "HSE06-D3": -0.36, "ωB97M-V": -0.36}, {"member": "H2O", "note": "0.7 per nm²; hydrogen-bonded; in r²SCAN+rVV10 its class is unchecked against measurements; in CCSD(T) its class is unchecked against measurements", "CCSD(T)-corrected": -0.34, "RPA+rSE": -0.39, "RPA": -0.25, "r²SCAN+rVV10": -0.4, "rev-vdW-DF2": -0.36, "RPBE-D3": -0.35, "HSE06-D3": -0.38, "ωB97M-V": -0.37}, {"member": "HF", "note": "0.7 per nm²; hydrogen-bonded; in r²SCAN+rVV10 its class is unchecked against measurements; in CCSD(T) its class is unchecked against measurements", "CCSD(T)-corrected": -0.36, "RPA+rSE": -0.48, "RPA": -0.29, "r²SCAN+rVV10": -0.52, "rev-vdW-DF2": -0.43, "RPBE-D3": -0.39, "HSE06-D3": -0.43, "ωB97M-V": -0.42}], "agreement": {"margin": 0.05, "all methods": {"on_each_member's_sign": {"agree": 3, "disagree": 0}, "on_each_pair's_order": {"agree": 0, "disagree": 0, "too_close_to_tell": 3}}, "RPA+rSE against CCSD(T)-corrected": {"on_each_member's_sign": {"agree": 3, "disagree": 0}, "on_each_pair's_order": {"agree": 0, "disagree": 0, "too_close_to_tell": 3}, "mean_difference": -0.06, "mean_absolute_difference_as_percent_of_the_mean_size": 17.6, "mean_absolute_difference_in_changes_between_members_as_percent_of_their_mean_size": null}, "RPA against CCSD(T)-corrected": {"on_each_member's_sign": {"agree": 3, "disagree": 0}, "on_each_pair's_order": {"agree": 0, "disagree": 0, "too_close_to_tell": 3}, "mean_difference": 0.0733, "mean_absolute_difference_as_percent_of_the_mean_size": 21.6, "mean_absolute_difference_in_changes_between_members_as_percent_of_their_mean_size": null}, "r²SCAN+rVV10 against CCSD(T)-corrected": {"on_each_member's_sign": {"agree": 3, "disagree": 0}, "on_each_pair's_order": {"agree": 0, "disagree": 0, "too_close_to_tell": 3}, "mean_difference": -0.0833, "mean_absolute_difference_as_percent_of_the_mean_size": 24.5, "mean_absolute_difference_in_changes_between_members_as_percent_of_their_mean_size": null}, "rev-vdW-DF2 against CCSD(T)-corrected": {"on_each_member's_sign": {"agree": 3, "disagree": 0}, "on_each_pair's_order": {"agree": 0, "disagree": 0, "too_close_to_tell": 3}, "mean_difference": -0.0333, "mean_absolute_difference_as_percent_of_the_mean_size": 9.8, "mean_absolute_difference_in_changes_between_members_as_percent_of_their_mean_size": null}, "RPBE-D3 against CCSD(T)-corrected": {"on_each_member's_sign": {"agree": 3, "disagree": 0}, "on_each_pair's_order": {"agree": 0, "disagree": 0, "too_close_to_tell": 3}, "mean_difference": -0.0267, "mean_absolute_difference_as_percent_of_the_mean_size": 7.8, "mean_absolute_difference_in_changes_between_members_as_percent_of_their_mean_size": null}, "HSE06-D3 against CCSD(T)-corrected": {"on_each_member's_sign": {"agree": 3, "disagree": 0}, "on_each_pair's_order": {"agree": 0, "disagree": 0, "too_close_to_tell": 3}, "mean_difference": -0.05, "mean_absolute_difference_as_percent_of_the_mean_size": 14.7, "mean_absolute_difference_in_changes_between_members_as_percent_of_their_mean_size": null}, "ωB97M-V against CCSD(T)-corrected": {"on_each_member's_sign": {"agree": 3, "disagree": 0}, "on_each_pair's_order": {"agree": 0, "disagree": 0, "too_close_to_tell": 3}, "mean_difference": -0.0433, "mean_absolute_difference_as_percent_of_the_mean_size": 12.7, "mean_absolute_difference_in_changes_between_members_as_percent_of_their_mean_size": null}}}]}